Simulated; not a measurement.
{"property": "ideal tensile strength", "host": "BN", "host_structure": "wurtzite", "load": "tension along [0 0 0 1]", "series": ["Ideal strengths of wurtzite BN", "The ideal strength of wurtzite crystals in tension along [0 0 0 1]"], "definition": "The crystal is stretched along [0 0 0 1], which is z, with its atoms and the other five stresses relaxed. The x axis is along [2 -1 -1 0]. The ideal strength is the first peak of the true stress against the engineering strain, along a path that keeps the cell's periodicity and the symmetry that the load leaves. It is an upper bound for a crystal with no defects, and real ones usually fail far below it.", "method": "r²SCAN, PBEsol and RPBE each relaxed the crystal and followed its own path, in VASP 6.6.1 (a patched build), in a cell of 4 atoms with 5,184 k-points and Gaussian smearing of 0.1 eV. All values are from plane waves to 600 eV and the PAW datasets B_GW and N_GW_new. Stresses were corrected for the basis's Pulay stress. An optimiser of ours relaxed whatever the load's symmetry leaves free, until what was left should change the stress by about 1% or 0.02 GPa, though a point, even the peak, can be some 6% high where the crystal is about to give way. The highest point was then nudged, within that symmetry, and relaxed again more tightly. A fall of under 2% or 0.03 GPa isn't counted as a peak. The peak is the highest calculated point, so its strain can be off by half a step, and its stress can be about 2% low. HSE06 is a single point at r²SCAN's peak, on 375 k-points. Its stress is the slope of its energy along that path, with r²SCAN's change to the finer mesh added, so it only estimates its own peak. The runs had no spin. r²SCAN's path was tested near its highest stress, and further back if it was unstable there. The test took the phonons by finite displacements (Phonopy), at the 8 wavevectors of a supercell of 32 atoms with 144 k-points, and long waves in every direction from the elastic constants under that stress. It misses instabilities at other wavevectors, and any that has healed by that strain. Wavevectors are in the conventional cell's reciprocal vectors. Gaps are those on the k-mesh. There is no spin–orbit coupling, zero-point motion or temperature.", "known_errors": "On the cases calculated so far, the main method missed its check against published measurements, most of them taken from abstracts or at second hand: the limit in tension should be at least the strength of the best whiskers, nanowires and sheets, and was 2.4 times that at the median of 31 axes. But it was over 10% below in 5, mostly fcc metals along [1 1 0], whose measurements are themselves doubtful. Over all, the order was right in 84% of the pairs whose measurements differ by over 30%. In a sample of cases, a finer k-mesh with less smearing moved most peaks by under 1%, but several metals' by up to 7%. Where a curve pauses, the mesh can also decide whether that pause counts as the first peak, and so change the value severalfold. Single points in a second code, our DFT code, on the same structures gave most peak stresses within 2%, and all over 1 GPa within 6%. Where PBEsol's peak was estimated in the same way as HSE06's, as a test, it missed that functional's own by 1% at the median, but by over 10% in a few cases.", "peak_stress_GPa": {"r2SCAN": 54.1, "PBEsol": 60.5, "RPBE": 50.8, "HSE06": 62.5}, "agreement": "The methods span 11.7 GPa, or 21% of their mean size.", "strain_at_the_peak_percent": {"r2SCAN": 8.8, "PBEsol": 10.0, "RPBE": 8.8}, "how_the_path_ends": {"r2SCAN, PBEsol and RPBE": "The stress passes through a smooth peak."}, "earlier_instability": "In r²SCAN no tested phonon or long wave is clearly unstable at a strain of 7.5%, where the stress is 98% of its highest.", "peak_stress_over_modulus_under_this_load_r2SCAN": 0.051, "unstrained_crystal": {"space_group": "P6_3mc (186)", "conventional_cell_to_which_the_indices_refer": {"r2SCAN": {"a_ang": 2.544, "c_ang": 4.209, "gamma": 120.0}, "PBEsol": {"a_ang": 2.542, "c_ang": 4.204, "gamma": 120.0}, "RPBE": {"a_ang": 2.568, "c_ang": 4.245, "gamma": 120.0}}, "modulus_under_this_load_from_the_elastic_constants_r2SCAN_GPa": 1051, "the_same_from_a_parabola_through_the_path's_first_three_points_r2SCAN_GPa": 1051, "structure_r2SCAN": {"cell_ang": [[2.544, 0.0, 0.0], [-1.272, 2.203, 0.0], [0.0, 0.0, 4.209]], "atoms_ang": ["B 0.000 1.469 0.005", "B 1.272 0.734 2.109", "N 0.000 1.469 1.582", "N 1.272 0.734 3.686"]}}, "path_r2SCAN": {"columns": ["strain_percent", "stress_GPa", "energy_meV_per_atom", "volume_change_percent", "strain_along_x_percent", "strain_along_y_percent", "the_B–N_bond_that_stretches_most_ang", "gap_eV"], "rows": ["0.0 | -0.01 | 0.0 | 0.0 | 0.0 | 0.0 | 1.577 | 5.72", "1.0 | 10.1 | 1.8 | 0.9 | 0.0 | 0.0 | 1.594 | 5.72", "2.5 | 23.7 | 11.2 | 2.2 | -0.1 | -0.1 | 1.621 | 5.73", "5.0 | 41.7 | 41.5 | 4.5 | -0.2 | -0.2 | 1.673 | 5.87", "7.5 | 52.8 | 85.0 | 6.7 | -0.4 | -0.4 | 1.736 | 6.18", "8.8 | 54.1 | 109.4 | 7.8 | -0.4 | -0.4 | 1.779 | 5.94", "10.0 | 53.4 | 133.8 | 8.9 | -0.5 | -0.5 | 1.823 | 5.53", "12.5 | 12.8 | 171.0 | 10.6 | -0.9 | -0.9 | 2.028 | 4.98"]}, "tests_of_stability_r2SCAN": {"columns": ["strain_percent", "lowest_phonon", "stiffness_of_the_softest_long_wave_GPa"], "rows": ["7.5 | 9.71 THz at q = (0, 0, 0.5) | 209.8"]}, "path_PBEsol_strain_percent_and_stress_GPa": "0.0 0.01; 1.0 10.1; 2.5 23.8; 5.0 42.6; 7.5 55.8; 8.8 59.1; 10.0 60.5; 11.2 59.2; 12.5 49.9", "path_RPBE_strain_percent_and_stress_GPa": "0.0 -0.01; 1.0 9.31; 2.5 21.9; 5.0 38.7; 7.5 49.4; 8.8 50.8; 10.0 50.5; 12.5 16.8", "at_the_highest_stress_r2SCAN": {"space_group": "P6_3mc (186)", "stresses_xx_yy_zz_yz_xz_xy_GPa_tension_positive": [-0.06, -0.06, 54.1, 0.0, 0.0, 0.0], "bonds_in_the_cell_with_their_lengths_unstrained_and_here_ang": ["2 B–N: 1.58 to 1.78", "6 B–N: 1.56 to 1.55"], "structure": {"cell_ang": [[2.533, 0.0, 0.0], [-1.266, 2.193, 0.0], [0.0, 0.0, 4.577]], "atoms_ang": ["B 0.000 1.462 -0.027", "B 1.266 0.731 2.262", "N 0.000 1.462 1.752", "N 1.266 0.731 4.041"]}}, "gaps_there_on_HSE06's_mesh_eV": {"HSE06": 6.78, "r2SCAN": 5.95}, "run_times": ["r²SCAN relaxation of the crystal, in VASP (4 atoms): 133 s on 16 vCPUs (AMD EPYC).", "r²SCAN relaxations along the path, in VASP (4 atoms): 287 s on 16 vCPUs (AMD EPYC).", "HSE06 single point at the peak, in VASP (4 atoms): 171 s on 32 vCPUs (AMD EPYC).", "r²SCAN single point at the peak, in VASP (4 atoms): 13 s on 16 vCPUs (AMD EPYC).", "r²SCAN phonons and stiffness of the unstrained crystal, in VASP (32 atoms): 1,025 s on 32 vCPUs (Intel Xeon).", "r²SCAN phonons and stiffness of the strained crystal, in VASP (32 atoms): 980 s on 32 vCPUs (AMD EPYC).", "PBEsol relaxation of the crystal, in VASP (4 atoms): 25 s on 16 vCPUs (AMD EPYC).", "PBEsol relaxations along the path, in VASP (4 atoms): 151 s on 16 vCPUs (AMD EPYC).", "RPBE relaxation of the crystal, in VASP (4 atoms): 20 s on 16 vCPUs (AMD EPYC).", "RPBE relaxations along the path, in VASP (4 atoms): 156 s on 16 vCPUs (AMD EPYC)."]}